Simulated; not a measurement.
{"material": "Cmcm ZrSi₂(010) on Pbam PbZrO₃(001)", "family": "metals on semiconductors and insulators", "design": {"substrate": "PbZrO3", "film": "ZrSi2", "fit": 1}, "method": "One abrupt interface between two stoichiometric slabs in vacuum, at 0 K, with the film strained to the substrate. Indices are on the axes of each space group's standard setting. Each crystal was relaxed beforehand in r²SCAN+rVV10 in VASP. The learned potential PET-MAD ranked its faces and endings, and with D3 chose the arrangement, and but for magnetic metals and some other magnets set the film's thinning and inner displacements and each slab's far face, which DFT holds as they are. r²SCAN+rVV10 in our DFT code (PAW, 480 eV, dipole correction) relaxed up to 6 Å on each side of the interface, and the same atoms of each slab alone, for up to three pairs of endings. The values are those of the pair with the highest work of separation less the cost of its two cuts, which is the potential's less what the bare slabs gain in DFT. Band edges are those of the unstrained bulk crystals in HSE06, plus any spin–orbit shift from r²SCAN in VASP, lined up by the atoms' potentials in each slab's middle, and followed to the interface along any field there.", "check_against_measurements": {"summary": "The barriers were compared with published measurements on 249 pairs, whatever face was measured and with a pair's two barriers related by its measured gap, and were 0.45 eV off for electrons and 0.53 for holes (root mean square), with the largest misses on wide gaps. Their differences between two substrates under one metal beat predicting none, though for electrons only narrowly without the gaps of over 5 eV, but those between two metals on one substrate didn't: they were 0.44 eV off against 0.38, though 70% of those measured at 0.2 eV or more had the right sign. The works were compared with those of 62 pairs, mostly from liquid drops on ceramics or glass and then raised by 28% (the median by which the solid metals' calculated surface energies exceed their liquids' measured surface tensions), and were 0.76 J/m² too high on average, most of all on nitrides, SiC and diamond, and their differences were worse than predicting none (1.04 against 0.54 J/m²). The dipole is unchecked. Where two metals' barriers were calculated to differ by 0.65 eV or more, the measured difference was typically a third of that, so a ranking of metals is the calculation's, and may not hold in real contacts. The 25 electron barriers that were calculated at 0.6 eV or less, with 1.5 eV or more for holes, were 0.5 eV too low on average. About a fifth of the library was added after this comparison: most of its magnets, ordered alloys and semimetals, every crystal of over 24 atoms, and those with Pr, Nd or a noble gas. Eleven electron barriers with those metals, seven of them Cr's, were then 0.77 eV off, or 0.43 without Cr on BN, which was 2.2 eV too low. Three more were stopped unfinished.", "properties": {"electron barrier": {"bar": "missed, with an error in a change of substrate of 0.63 eV, against a bar of 0.40 and 1.31 for predicting no change", "least_change_taken_as_resolved": "0.65 eV"}, "hole barrier": {"bar": "missed, with an error in a change of substrate of 0.80 eV, against a bar of 0.40 and 1.71 for predicting no change", "least_change_taken_as_resolved": "0.8 eV"}}, "failed": {"a barrier's change between two metals on one substrate": "an error of 0.44 eV, against a bar of 0.40 and 0.38 for predicting no change", "work of separation": "an error in a change of 1.04 J/m², against a bar of 0.45 and 0.54 for predicting no change"}}, "known_limit": "Against measurements of liquid metals on crystals with a gap, this method's works of separation did worse than predicting no change. They are those of ideal, clean faces, and can be many times the measured ones, above all on diamond, SiC and nitrides.", "warnings": ["Only those faces of PbZrO₃ that have small cells were tried, so it may have one of lower energy.", "Nothing tests how far the two crystals would react in time, or whether this interface could be grown. Other faces, endings or oxygen contents can give very different values."], "caution": "Some of these results are doubtful; see the notes after them.", "substrate": {"formula": "PbZrO3", "space_group": "Pbam", "lattice_lengths_A": [5.88, 11.804, 8.193], "face": "(001)", "cells_in_the_ending": 1, "outer_planes_before_relaxing": "O₄, Zr₄O₄ at 0.5 Å, Pb₄O₄ at 2.4 Å", "on_the_relaxed_bare_face": "each element's outermost atom lies at a depth of 0.0 Å for O, 0.6 Å for Zr and 1.9 Å for Pb", "hse06_gap_eV": 3.53, "r2scan_rvv10_gap_without_spin_orbit_coupling_eV": 3.12, "spin_orbit_coupling_included": true, "bare_ionisation_energy_eV": 5.91, "bare_electron_affinity_eV": 2.38}, "film": {"formula": "ZrSi2", "space_group": "Cmcm", "lattice_lengths_A": [3.682, 14.811, 3.664], "face": "(010)", "cells_in_the_ending": 1, "outer_planes_before_relaxing": "Zr, Si at 0.8 Å, Si at 2.3 Å", "on_the_relaxed_bare_face": "each element's outermost atom lies at a depth of 0.0 Å for Si and 0.6 Å for Zr", "note": "The lattice lengths are the unstrained crystal's, and the bare levels the strained film's.", "bare_work_function_eV": 4.17}, "fit": "10 cells of ZrSi₂(010) on 2 of PbZrO₃(001), with [10-3] along [100], in 138.8 Å² and 360 atoms; the film is strained by +1.6% and +1.3% in the plane and −0.9% along its normal", "values": {"electron_barrier_eV": 0.43, "hole_barrier_eV": 3.1, "work_of_separation_J_per_m2": 1.73, "shortest_distance_across_A": 2.2, "interface_dipole_eV": 1.36}, "standard_errors": {"work_of_separation_J_per_m2": 0.13, "electron_barrier_eV": 0.08, "hole_barrier_eV": 0.08, "interface_dipole_eV": 0.1, "shortest_distance_across_A": 0.23}, "definitions": {"electron_barrier_eV": "The substrate's conduction edge less the Fermi level.", "hole_barrier_eV": "The Fermi level less the substrate's valence edge.", "work_of_separation_J_per_m2": "The energy to part the interface into two relaxed slabs, with the film still strained.", "shortest_distance_across_A": "The shortest distance between an atom of the substrate and one of the film.", "interface_dipole_eV": "How far joining raises the film's levels against the substrate's, from where a common vacuum level puts them.", "standard_errors": "Rough allowances for tied endings, a field in a slab, charge in r²SCAN's bands or a semimetal's gap on the k-mesh. They aren't statistical, and leave out the method's own error."}, "search": ["the learned potential PET-MAD, with D3's dispersion, relaxed 72 placings of 9 pairs of endings, and has a work of separation of 1.82 J/m² for this one", "PbZrO₃ ends, before relaxing and in one cell of its face, in O₄, Zr₄O₄ at 0.5 Å, Pb₄O₄ at 2.4 Å", "ZrSi₂ ends, before relaxing and in one cell of its face, in Zr, Si at 0.8 Å, Si at 2.3 Å"], "other_endings": ["in the same DFT with PbZrO₃ ending in Zr₄O₄, O₄ at 0.5 Å, Pb₄O₄ at 2.3 Å, which ranks 0.01 J/m² behind: electron barrier 0.40 eV, hole barrier 3.13 eV, dipole +1.34 eV and work of separation 1.72 J/m², with a bare ionisation energy of 5.96 eV for PbZrO₃ and Zr–O nearest across (its joined cell's furthest atom, of O, moved 0.75 Å; less sure, for a rearranged bare slab)", "in the same DFT with ZrSi₂ ending in Si, Zr at 0.8 Å, Si₂ at 2.9 Å, which ranks 0.29 J/m² behind: electron barrier 0.59 eV, hole barrier 2.95 eV, dipole +1.16 eV and work of separation 1.46 J/m², with a bare work function of 4.13 eV for ZrSi₂ and Si–O nearest across (its joined cell's furthest atom, of Si, moved 1.01 Å)", "another pair of endings ties with the first, in this ranking or in the potential's alone, so its values could have come first"], "bonding": "shortest distance across 2.20 Å (Zr–O, the film's atom first); contacts within 1.17 times their covalent radii and 0.7 Å of both atoms' shortest: Zr–O 11.5 per nm² at 2.20–2.56 Å, Si–Zr 5.8 per nm² at 2.80–3.17 Å, Zr–Zr 1.4 per nm² at 2.95–2.97 Å", "structure": {"cell_A": [[11.761, 0.0, 0.0], [0.0, 11.804, 0.0], [0.0, 0.0, 51.2]], "symbols": "Pb Pb Pb Pb O O O O O O O O Zr Zr Zr Zr O O O O Pb Pb Pb Pb O O O O O O O O Zr Zr Zr Zr O O O O Pb Pb Pb Pb O O O O O O O O Zr Zr Zr Zr O O O O Pb Pb Pb Pb O O O O O O O O Zr Zr Zr Zr O O O O Pb Pb Pb Pb O O O O O O O O Zr Zr Zr Zr O O O O Pb Pb Pb Pb O O O O O O O O Zr Zr Zr Zr O O O O Pb Pb Pb Pb O O O O O O O O Zr Zr Zr Zr O O O O Pb Pb Pb Pb O O O O O O O O Zr Zr Zr Zr O O O O Pb Pb Pb Pb O O O O O O O O Zr Zr Zr Zr O O O O Pb Pb Pb Pb O O O O O O O O Zr Zr Zr Zr O O O O Pb Pb Pb Pb O O O O O O O O Zr Zr Zr Zr O O O O Pb Pb Pb Pb O O O O O O O O Zr Zr Zr Zr O O O O Si Si Zr Si Si Zr Si Si Zr Si Si Zr Si Si Zr Si Si Zr Si Si Zr Si Si Zr Si Si Zr Si Si Zr Si Si Zr Si Si Zr Si Si Zr Si Si Zr Si Si Zr Si Si Zr Si Si Zr Si Si Zr Si Si Zr Si Si Zr Si Si Zr Si Si Zr Si Si Zr Si Si Zr Si Si Zr Si Si Zr Si Si Zr Si Si Zr Si Si Zr Si Si Zr Si Si Zr Si Si Zr Si Si Zr Si Si Zr Si Si Zr Si Si Zr Si Si Zr Si Si Zr Si Si Zr Si Si Zr", "substrate_atoms": 240, "positions_from_the_learned_potential_A": [[0.82, 1.59, 6.84], [4.79, 10.03, 7.18], [3.76, 4.32, 6.84], [1.85, 7.67, 7.18], [1.24, 9.85, 7.14], [4.61, 2.26, 7.31], [4.18, 7.85, 7.14], [1.67, 3.64, 7.3], [0.28, 0.32, 8.73], [3.23, 5.58, 8.74], [0.26, 6.09, 8.97], [3.19, 11.62, 8.97], [4.49, 7.27, 9.11], [1.43, 4.41, 9.24], [4.36, 1.49, 9.24], [1.54, 10.44, 9.11], [5.47, 9.19, 9.25], [0.03, 3.01, 9.75], [2.97, 2.89, 9.75], [2.53, 8.52, 9.25], [1.24, 1.54, 11.23], [4.63, 10.25, 11.24], [4.18, 4.36, 11.23], [1.69, 7.46, 11.24], [1.18, 10.56, 11.17], [4.71, 1.02, 11.25], [4.12, 7.15, 11.17], [1.77, 4.88, 11.25], [0.18, 2.82, 13.01], [5.7, 8.99, 13.01], [2.76, 8.72, 13.01], [3.12, 3.09, 13.01], [1.42, 4.43, 13.28], [4.46, 7.37, 13.28], [1.52, 10.34, 13.28], [4.36, 1.47, 13.28], [0.0, 5.9, 13.46], [2.94, 0.0, 13.46], [0.0, 0.0, 13.67], [2.94, 5.9, 13.67], [1.19, 1.45, 15.32], [4.69, 10.35, 15.32], [4.13, 4.45, 15.32], [1.75, 7.35, 15.32], [1.32, 9.95, 15.32], [4.56, 1.86, 15.32], [4.26, 7.76, 15.32], [1.62, 4.04, 15.32], [0.0, 0.0, 16.98], [2.94, 5.9, 16.98], [0.0, 5.9, 17.19], [2.94, 0.0, 17.19], [4.46, 7.37, 17.37], [1.42, 4.43, 17.37], [4.36, 1.47, 17.37], [1.52, 10.34, 17.37], [5.7, 8.99, 17.63], [0.18, 2.82, 17.63], [3.12, 3.09, 17.63], [2.76, 8.72, 17.63], [1.23, 1.52, 19.42], [4.65, 10.28, 19.42], [4.17, 4.38, 19.42], [1.71, 7.42, 19.42], [1.18, 10.69, 19.42], [4.7, 1.11, 19.42], [4.12, 7.01, 19.42], [1.76, 4.79, 19.42], [0.18, 2.82, 21.21], [5.7, 8.99, 21.21], [2.76, 8.72, 21.21], [3.12, 3.09, 21.21], [1.42, 4.43, 21.47], [4.46, 7.37, 21.47], [1.52, 10.34, 21.47], [4.36, 1.47, 21.47], [0.0, 5.9, 21.65], [2.94, 0.0, 21.65], [0.0, 0.0, 21.86], [2.94, 5.9, 21.86], [1.19, 1.45, 23.52], [4.69, 10.35, 23.52], [4.13, 4.45, 23.52], [1.75, 7.35, 23.52], [1.32, 9.95, 23.52], [4.56, 1.86, 23.52], [4.26, 7.76, 23.52], [1.62, 4.04, 23.52], [0.0, 0.0, 25.18], [2.94, 5.9, 25.18], [0.06, 5.91, 25.44], [2.98, 11.74, 25.48], [4.43, 7.4, 25.56], [1.46, 4.38, 25.54], [4.35, 1.46, 25.55], [1.48, 10.33, 25.57], [5.62, 9.03, 25.76], [0.14, 2.81, 25.77], [3.03, 2.96, 25.82], [2.68, 8.68, 25.8], [1.13, 1.53, 27.45], [4.63, 10.4, 27.6], [4.41, 4.44, 27.7], [1.54, 7.29, 27.33], [1.3, 10.83, 27.68], [4.79, 1.0, 27.62], [3.96, 7.19, 27.69], [1.61, 4.63, 27.62], [11.63, 2.8, 29.77], [5.74, 8.51, 29.87], [2.55, 9.04, 29.9], [3.45, 3.28, 29.56], [1.48, 4.08, 29.56], [3.91, 7.42, 29.73], [1.49, 10.89, 29.71], [4.88, 1.59, 29.67], [0.13, 5.81, 29.8], [3.06, 0.45, 29.94], [11.59, 0.25, 30.19], [2.7, 5.76, 30.16], [6.7, 1.59, 6.84], [10.67, 10.03, 7.18], [9.64, 4.32, 6.84], [7.73, 7.67, 7.18], [7.12, 9.85, 7.14], [10.49, 2.26, 7.31], [10.07, 7.85, 7.14], [7.55, 3.64, 7.3], [6.16, 0.32, 8.73], [9.11, 5.58, 8.74], [6.14, 6.09, 8.97], [9.07, 11.62, 8.97], [10.37, 7.27, 9.11], [7.31, 4.41, 9.24], [10.24, 1.49, 9.24], [7.42, 10.44, 9.11], [11.35, 9.19, 9.25], [5.91, 3.01, 9.75], [8.85, 2.89, 9.75], [8.41, 8.52, 9.25], [7.12, 1.54, 11.23], [10.51, 10.25, 11.24], [10.06, 4.36, 11.23], [7.57, 7.46, 11.24], [7.06, 10.56, 11.17], [10.59, 1.02, 11.25], [10.0, 7.15, 11.17], [7.65, 4.88, 11.25], [6.06, 2.82, 13.01], [11.58, 8.99, 13.01], [8.64, 8.72, 13.01], [9.0, 3.09, 13.01], [7.3, 4.43, 13.28], [10.34, 7.37, 13.28], [7.4, 10.34, 13.28], [10.24, 1.47, 13.28], [5.88, 5.9, 13.46], [8.82, 0.0, 13.46], [5.88, 0.0, 13.67], [8.82, 5.9, 13.67], [7.07, 1.45, 15.32], [10.57, 10.35, 15.32], [10.01, 4.45, 15.32], [7.63, 7.35, 15.32], [7.2, 9.95, 15.32], [10.44, 1.86, 15.32], [10.14, 7.76, 15.32], [7.5, 4.04, 15.32], [5.88, 0.0, 16.98], [8.82, 5.9, 16.98], [5.88, 5.9, 17.19], [8.82, 0.0, 17.19], [10.34, 7.37, 17.37], [7.3, 4.43, 17.37], [10.24, 1.47, 17.37], [7.4, 10.34, 17.37], [11.58, 8.99, 17.63], [6.06, 2.82, 17.63], [9.0, 3.09, 17.63], [8.64, 8.72, 17.63], [7.11, 1.52, 19.42], [10.53, 10.28, 19.42], [10.05, 4.38, 19.42], [7.59, 7.42, 19.42], [7.06, 10.69, 19.42], [10.59, 1.11, 19.42], [10.0, 7.01, 19.42], [7.64, 4.79, 19.42], [6.06, 2.82, 21.21], [11.58, 8.99, 21.21], [8.64, 8.72, 21.21], [9.0, 3.09, 21.21], [7.3, 4.43, 21.47], [10.34, 7.37, 21.47], [7.4, 10.34, 21.47], [10.24, 1.47, 21.47], [5.88, 5.9, 21.65], [8.82, 0.0, 21.65], [5.88, 0.0, 21.86], [8.82, 5.9, 21.86], [7.07, 1.45, 23.52], [10.57, 10.35, 23.52], [10.01, 4.45, 23.52], [7.63, 7.35, 23.52], [7.2, 9.95, 23.52], [10.44, 1.86, 23.52], [10.14, 7.76, 23.52], [7.5, 4.04, 23.52], [5.88, 0.0, 25.18], [8.82, 5.9, 25.18], [5.89, 5.94, 25.47], [8.79, 11.8, 25.43], [10.37, 7.38, 25.52], [7.32, 4.47, 25.54], [10.19, 1.49, 25.53], [7.36, 10.32, 25.55], [11.65, 8.91, 25.88], [6.05, 2.84, 25.86], [8.95, 3.07, 25.81], [8.66, 8.71, 25.82], [7.18, 1.6, 27.45], [10.29, 10.34, 27.7], [10.11, 4.51, 27.65], [7.64, 7.43, 27.51], [6.98, 10.39, 27.65], [10.48, 1.27, 27.64], [10.17, 6.87, 27.57], [7.76, 4.84, 27.61], [6.08, 3.06, 28.89], [11.4, 9.41, 29.61], [8.88, 8.74, 28.93], [8.59, 3.1, 29.87], [7.26, 4.81, 29.65], [10.62, 7.45, 29.57], [7.42, 9.95, 29.67], [9.86, 1.46, 29.62], [5.34, 5.59, 29.68], [9.1, 11.33, 29.68], [6.25, 11.77, 29.93], [8.85, 6.22, 29.91], [5.07, 6.26, 44.36], [2.73, 5.07, 44.36], [3.31, 6.85, 42.21], [4.49, 4.49, 41.49], [3.9, 8.62, 39.94], [5.07, 6.26, 39.16], [5.66, 8.03, 37.03], [3.31, 6.85, 37.03], [2.73, 5.09, 34.9], [5.11, 6.22, 34.16], [3.42, 6.89, 32.64], [5.79, 8.09, 32.03], [6.25, 9.8, 44.36], [3.91, 8.61, 44.36], [4.49, 10.39, 42.21], [5.66, 8.03, 41.49], [5.07, 0.36, 39.94], [6.25, 9.8, 39.16], [6.84, 11.57, 37.03], [4.49, 10.39, 37.03], [3.91, 8.58, 34.94], [6.29, 9.82, 34.18], [4.47, 10.38, 32.73], [6.65, 11.73, 32.04], [7.42, 1.54, 44.36], [5.08, 0.35, 44.36], [5.66, 2.12, 42.21], [6.84, 11.57, 41.49], [6.25, 3.9, 39.94], [7.43, 1.54, 39.16], [8.02, 3.31, 37.03], [5.66, 2.13, 37.03], [5.06, 0.39, 34.94], [7.4, 1.55, 34.15], [5.53, 2.29, 32.38], [8.13, 3.19, 32.03], [1.54, 7.44, 44.36], [10.96, 6.25, 44.36], [11.54, 8.03, 42.21], [0.96, 5.67, 41.49], [0.37, 9.8, 39.94], [1.55, 7.44, 39.16], [2.14, 9.21, 37.03], [11.54, 8.03, 37.03], [10.94, 6.28, 34.9], [1.51, 7.43, 34.14], [11.42, 8.06, 32.44], [2.2, 9.12, 32.08], [2.72, 10.98, 44.36], [0.38, 9.8, 44.36], [0.96, 11.57, 42.21], [2.13, 9.21, 41.49], [1.55, 1.54, 39.94], [2.72, 10.98, 39.16], [3.31, 0.95, 37.03], [0.96, 11.57, 37.03], [0.34, 9.78, 34.93], [2.71, 10.94, 34.27], [0.97, 11.39, 32.66], [3.2, 0.86, 32.09], [3.89, 2.72, 44.36], [1.56, 1.53, 44.36], [2.13, 3.3, 42.21], [3.31, 0.94, 41.49], [2.72, 5.08, 39.94], [3.9, 2.72, 39.16], [4.49, 4.49, 37.03], [2.14, 3.31, 37.03], [1.53, 1.55, 34.91], [3.88, 2.78, 34.05], [2.08, 3.38, 32.52], [4.29, 4.61, 31.41], [8.6, 5.08, 44.36], [6.26, 3.89, 44.36], [6.84, 5.66, 42.21], [8.01, 3.3, 41.49], [7.43, 7.44, 39.94], [8.6, 5.08, 39.16], [9.19, 6.85, 37.03], [6.84, 5.67, 37.03], [6.23, 3.89, 34.91], [8.59, 5.04, 34.14], [6.75, 5.5, 32.53], [9.01, 6.77, 31.99], [9.78, 8.62, 44.36], [7.44, 7.43, 44.36], [8.01, 9.21, 42.21], [9.19, 6.85, 41.49], [8.6, 10.98, 39.94], [9.78, 8.62, 39.16], [10.37, 10.39, 37.03], [8.02, 9.21, 37.03], [7.44, 7.44, 34.92], [9.76, 8.68, 34.02], [8.06, 9.39, 32.41], [10.46, 10.45, 31.41], [10.95, 0.36, 44.36], [8.61, 10.98, 44.36], [9.19, 0.94, 42.21], [10.37, 10.39, 41.49], [9.78, 2.72, 39.94], [10.95, 0.36, 39.16], [11.54, 2.13, 37.03], [9.19, 0.95, 37.03], [8.62, 10.99, 34.9], [10.96, 0.29, 34.09], [9.21, 0.88, 32.59], [11.66, 2.02, 31.88], [0.37, 3.9, 44.36], [9.79, 2.71, 44.36], [10.37, 4.48, 42.21], [11.54, 2.12, 41.49], [10.96, 6.26, 39.94], [0.37, 3.9, 39.16], [0.96, 5.67, 37.03], [10.37, 4.49, 37.03], [9.8, 2.68, 34.89], [0.39, 3.93, 34.12], [10.4, 4.47, 32.62], [0.95, 5.84, 31.86]], "relaxed_positions_A": [[0.82, 1.59, 6.84], [4.79, 10.03, 7.18], [3.76, 4.32, 6.84], [1.85, 7.67, 7.18], [1.24, 9.85, 7.14], [4.61, 2.26, 7.31], [4.18, 7.85, 7.14], [1.67, 3.64, 7.3], [0.28, 0.32, 8.73], [3.23, 5.58, 8.74], [0.26, 6.09, 8.97], [3.19, 11.62, 8.97], [4.49, 7.27, 9.11], [1.43, 4.41, 9.24], [4.36, 1.49, 9.24], [1.54, 10.44, 9.11], [5.47, 9.19, 9.25], [0.03, 3.01, 9.75], [2.97, 2.89, 9.75], [2.53, 8.52, 9.25], [1.24, 1.54, 11.23], [4.63, 10.25, 11.24], [4.18, 4.36, 11.23], [1.69, 7.46, 11.24], [1.18, 10.56, 11.17], [4.71, 1.02, 11.25], [4.12, 7.15, 11.17], [1.77, 4.88, 11.25], [0.18, 2.82, 13.01], [5.7, 8.99, 13.01], [2.76, 8.72, 13.01], [3.12, 3.09, 13.01], [1.42, 4.43, 13.28], [4.46, 7.37, 13.28], [1.52, 10.34, 13.28], [4.36, 1.47, 13.28], [0.0, 5.9, 13.46], [2.94, 0.0, 13.46], [0.0, 0.0, 13.67], [2.94, 5.9, 13.67], [1.19, 1.45, 15.32], [4.69, 10.35, 15.32], [4.13, 4.45, 15.32], [1.75, 7.35, 15.32], [1.32, 9.95, 15.32], [4.56, 1.86, 15.32], [4.26, 7.76, 15.32], [1.62, 4.04, 15.32], [0.0, 0.0, 16.98], [2.94, 5.9, 16.98], [0.0, 5.9, 17.19], [2.94, 0.0, 17.19], [4.46, 7.37, 17.37], [1.42, 4.43, 17.37], [4.36, 1.47, 17.37], [1.52, 10.34, 17.37], [5.7, 8.99, 17.63], [0.18, 2.82, 17.63], [3.12, 3.09, 17.63], [2.76, 8.72, 17.63], [1.23, 1.52, 19.42], [4.65, 10.28, 19.42], [4.17, 4.38, 19.42], [1.71, 7.42, 19.42], [1.18, 10.69, 19.42], [4.7, 1.11, 19.42], [4.12, 7.01, 19.42], [1.76, 4.79, 19.42], [0.18, 2.82, 21.21], [5.7, 8.99, 21.21], [2.76, 8.72, 21.21], [3.12, 3.09, 21.21], [1.42, 4.43, 21.47], [4.46, 7.37, 21.47], [1.52, 10.34, 21.47], [4.36, 1.47, 21.47], [0.0, 5.9, 21.65], [2.94, 0.0, 21.65], [0.0, 0.0, 21.86], [2.94, 5.9, 21.86], [1.19, 1.45, 23.52], [4.69, 10.35, 23.52], [4.13, 4.45, 23.52], [1.75, 7.35, 23.52], [1.32, 9.95, 23.52], [4.56, 1.86, 23.52], [4.26, 7.76, 23.52], [1.62, 4.04, 23.52], [0.0, 0.0, 25.18], [2.94, 5.9, 25.18], [0.08, 5.93, 25.39], [2.97, 11.75, 25.45], [4.43, 7.4, 25.59], [1.47, 4.38, 25.55], [4.35, 1.46, 25.57], [1.48, 10.33, 25.6], [5.6, 9.05, 25.74], [0.18, 2.78, 25.75], [3.06, 2.99, 25.8], [2.65, 8.65, 25.77], [1.12, 1.52, 27.52], [4.69, 10.45, 27.72], [4.44, 4.4, 27.72], [1.53, 7.28, 27.35], [1.26, 10.86, 27.67], [4.82, 1.0, 27.61], [3.94, 7.16, 27.69], [1.61, 4.7, 27.62], [11.72, 2.81, 29.79], [5.68, 8.53, 29.85], [2.56, 9.05, 29.89], [3.43, 3.25, 29.55], [1.52, 4.13, 29.56], [3.91, 7.43, 29.75], [1.5, 10.88, 29.75], [4.91, 1.59, 29.74], [0.15, 5.87, 29.8], [3.11, 0.39, 29.92], [11.57, 0.24, 30.24], [2.72, 5.74, 30.29], [6.7, 1.59, 6.84], [10.67, 10.03, 7.18], [9.64, 4.32, 6.84], [7.73, 7.67, 7.18], [7.12, 9.85, 7.14], [10.49, 2.26, 7.31], [10.07, 7.85, 7.14], [7.55, 3.64, 7.3], [6.16, 0.32, 8.73], [9.11, 5.58, 8.74], [6.14, 6.09, 8.97], [9.07, 11.62, 8.97], [10.37, 7.27, 9.11], [7.31, 4.41, 9.24], [10.24, 1.49, 9.24], [7.42, 10.44, 9.11], [11.35, 9.19, 9.25], [5.91, 3.01, 9.75], [8.85, 2.89, 9.75], [8.41, 8.52, 9.25], [7.12, 1.54, 11.23], [10.51, 10.25, 11.24], [10.06, 4.36, 11.23], [7.57, 7.46, 11.24], [7.06, 10.56, 11.17], [10.59, 1.02, 11.25], [10.0, 7.15, 11.17], [7.65, 4.88, 11.25], [6.06, 2.82, 13.01], [11.58, 8.99, 13.01], [8.64, 8.72, 13.01], [9.0, 3.09, 13.01], [7.3, 4.43, 13.28], [10.34, 7.37, 13.28], [7.4, 10.34, 13.28], [10.24, 1.47, 13.28], [5.88, 5.9, 13.46], [8.82, 0.0, 13.46], [5.88, 0.0, 13.67], [8.82, 5.9, 13.67], [7.07, 1.45, 15.32], [10.57, 10.35, 15.32], [10.01, 4.45, 15.32], [7.63, 7.35, 15.32], [7.2, 9.95, 15.32], [10.44, 1.86, 15.32], [10.14, 7.76, 15.32], [7.5, 4.04, 15.32], [5.88, 0.0, 16.98], [8.82, 5.9, 16.98], [5.88, 5.9, 17.19], [8.82, 0.0, 17.19], [10.34, 7.37, 17.37], [7.3, 4.43, 17.37], [10.24, 1.47, 17.37], [7.4, 10.34, 17.37], [11.58, 8.99, 17.63], [6.06, 2.82, 17.63], [9.0, 3.09, 17.63], [8.64, 8.72, 17.63], [7.11, 1.52, 19.42], [10.53, 10.28, 19.42], [10.05, 4.38, 19.42], [7.59, 7.42, 19.42], [7.06, 10.69, 19.42], [10.59, 1.11, 19.42], [10.0, 7.01, 19.42], [7.64, 4.79, 19.42], [6.06, 2.82, 21.21], [11.58, 8.99, 21.21], [8.64, 8.72, 21.21], [9.0, 3.09, 21.21], [7.3, 4.43, 21.47], [10.34, 7.37, 21.47], [7.4, 10.34, 21.47], [10.24, 1.47, 21.47], [5.88, 5.9, 21.65], [8.82, 0.0, 21.65], [5.88, 0.0, 21.86], [8.82, 5.9, 21.86], [7.07, 1.45, 23.52], [10.57, 10.35, 23.52], [10.01, 4.45, 23.52], [7.63, 7.35, 23.52], [7.2, 9.95, 23.52], [10.44, 1.86, 23.52], [10.14, 7.76, 23.52], [7.5, 4.04, 23.52], [5.88, 0.0, 25.18], [8.82, 5.9, 25.18], [5.88, 5.94, 25.43], [8.79, 11.81, 25.4], [10.36, 7.37, 25.53], [7.32, 4.47, 25.55], [10.2, 1.49, 25.55], [7.36, 10.32, 25.56], [11.62, 8.93, 25.87], [6.08, 2.82, 25.82], [8.99, 3.1, 25.78], [8.63, 8.68, 25.78], [7.17, 1.6, 27.48], [10.26, 10.34, 27.71], [10.06, 4.49, 27.74], [7.58, 7.46, 27.5], [7.0, 10.37, 27.63], [10.5, 1.29, 27.66], [10.19, 6.85, 27.55], [7.75, 4.84, 27.59], [6.11, 3.06, 28.87], [11.35, 9.41, 29.6], [8.86, 8.71, 28.87], [8.64, 3.12, 29.82], [7.27, 4.81, 29.67], [10.58, 7.45, 29.55], [7.41, 9.91, 29.73], [9.84, 1.43, 29.67], [5.32, 5.55, 29.69], [9.07, 11.32, 29.66], [6.21, 11.71, 29.9], [8.88, 6.18, 29.89], [5.06, 6.26, 44.41], [2.72, 5.08, 44.42], [3.29, 6.85, 42.26], [4.47, 4.49, 41.54], [3.88, 8.62, 39.99], [5.06, 6.26, 39.21], [5.65, 8.03, 37.08], [3.3, 6.85, 37.09], [2.73, 5.09, 34.95], [5.11, 6.25, 34.18], [3.39, 6.91, 32.7], [5.77, 8.08, 32.05], [6.23, 9.8, 44.41], [3.89, 8.62, 44.42], [4.47, 10.39, 42.26], [5.65, 8.03, 41.54], [5.06, 0.36, 39.99], [6.23, 9.8, 39.21], [6.83, 11.57, 37.08], [4.47, 10.39, 37.09], [3.9, 8.6, 34.99], [6.3, 9.81, 34.17], [4.47, 10.38, 32.72], [6.72, 11.7, 32.04], [7.41, 1.54, 44.41], [5.07, 0.35, 44.42], [5.65, 2.13, 42.26], [6.82, 11.57, 41.54], [6.24, 3.9, 39.99], [7.41, 1.54, 39.21], [8.0, 3.31, 37.08], [5.65, 2.13, 37.09], [5.06, 0.37, 34.99], [7.38, 1.55, 34.15], [5.54, 2.23, 32.4], [8.05, 3.19, 32.03], [1.53, 7.44, 44.41], [10.95, 6.26, 44.42], [11.53, 8.03, 42.26], [0.94, 5.67, 41.54], [0.35, 9.8, 39.99], [1.53, 7.44, 39.21], [2.12, 9.21, 37.08], [11.53, 8.03, 37.09], [10.92, 6.27, 34.95], [1.5, 7.44, 34.18], [11.43, 8.06, 32.46], [2.15, 9.13, 32.11], [2.7, 10.98, 44.41], [0.36, 9.8, 44.42], [0.94, 11.57, 42.26], [2.12, 9.21, 41.54], [1.53, 1.54, 39.99], [2.71, 10.98, 39.21], [3.3, 0.95, 37.08], [0.94, 11.57, 37.09], [0.32, 9.79, 34.98], [2.7, 10.96, 34.28], [0.97, 11.43, 32.69], [3.18, 0.86, 32.08], [3.88, 2.72, 44.41], [1.54, 1.53, 44.42], [2.12, 3.31, 42.26], [3.29, 0.95, 41.54], [2.71, 5.08, 39.99], [3.88, 2.72, 39.21], [4.47, 4.49, 37.08], [2.12, 3.31, 37.09], [1.52, 1.54, 34.98], [3.89, 2.74, 34.1], [2.11, 3.36, 32.58], [4.35, 4.63, 31.49], [8.58, 5.08, 44.41], [6.24, 3.89, 44.42], [6.82, 5.67, 42.26], [8.0, 3.31, 41.54], [7.41, 7.44, 39.99], [8.59, 5.08, 39.21], [9.18, 6.85, 37.08], [6.82, 5.67, 37.09], [6.22, 3.89, 34.95], [8.57, 5.04, 34.15], [6.75, 5.54, 32.52], [9.0, 6.78, 32.01], [9.76, 8.62, 44.41], [7.42, 7.44, 44.42], [8.0, 9.21, 42.26], [9.17, 6.85, 41.54], [8.59, 10.98, 39.99], [9.76, 8.62, 39.21], [10.35, 10.39, 37.08], [8.0, 9.21, 37.09], [7.43, 7.43, 34.98], [9.73, 8.65, 34.04], [8.05, 9.34, 32.39], [10.44, 10.44, 31.45], [10.94, 0.36, 44.41], [8.6, 10.98, 44.42], [9.17, 0.94, 42.26], [10.35, 10.39, 41.54], [9.76, 2.72, 39.99], [10.94, 0.36, 39.21], [11.53, 2.13, 37.08], [9.18, 0.95, 37.09], [8.62, 11.0, 34.95], [10.95, 0.33, 34.09], [9.21, 0.91, 32.57], [11.69, 2.07, 31.87], [0.35, 3.9, 44.41], [9.77, 2.71, 44.42], [10.35, 4.49, 42.26], [11.53, 2.13, 41.54], [10.94, 6.26, 39.99], [0.35, 3.9, 39.21], [0.94, 5.67, 37.08], [10.35, 4.49, 37.09], [9.78, 2.7, 34.94], [0.38, 3.93, 34.15], [10.38, 4.46, 32.62], [0.96, 5.83, 31.91]], "largest_force_eV_per_A": 0.042}, "notes_on_the_results": {"warnings": ["Alone, the slab of ZrSi₂ has rearranged, moving an atom of Si by 1.3 Å. Its bare levels are that slab's, and the work is measured against it."]}, "run_times": ["structure search with the learned potential PET-MAD and D3 (360 atoms): 1,927 s on 16 vCPUs (AMD EPYC).", "r²SCAN+rVV10 potentials and edges of a bulk crystal in our DFT code (40 atoms): 16 s on 16 vCPUs (Intel Xeon).", "HSE06 band edges of a bulk crystal in our DFT code (40 atoms): 50 s on 60 vCPUs (AMD EPYC).", "r²SCAN+rVV10 relaxation of a slab in our DFT code, 7 runs (120 to 360 atoms): 186 to 4,153 s each on 16 vCPUs (AMD EPYC, Intel Xeon).", "r²SCAN+rVV10 single point of a slab in our DFT code, 5 runs (240 to 360 atoms): 188 to 514 s each on 60 vCPUs (AMD EPYC).", "r²SCAN+rVV10 single point of a slab in our DFT code, 2 runs (120 atoms): 72 to 89 s each on 16 vCPUs (AMD EPYC)."]}